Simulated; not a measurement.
{"material": "P-4m2 InGaSb₂(100) [zincblende (110)] on F-43m AgI(110)", "family": "junctions of semiconductors and insulators", "design": {"substrate": "AgI", "film": "InGaSb2", "fit": 1}, "method": "One abrupt interface between two stoichiometric slabs in vacuum, at 0 K, with the film strained to the substrate. Indices are on the axes of each space group's standard setting. Each crystal was relaxed beforehand in r²SCAN+rVV10 in VASP. The learned potential PET-MAD ranked its faces and endings, and with D3 chose the arrangement, and but for magnetic metals and some other magnets set the film's thinning and inner displacements and each slab's far face, which DFT holds as they are. r²SCAN+rVV10 in our DFT code (PAW, 480 eV, dipole correction) relaxed up to 6 Å on each side of the interface, and the same atoms of each slab alone, for up to three pairs of endings. The values are those of the pair with the highest work of separation less the cost of its two cuts, which is the potential's less what the bare slabs gain in DFT. Band edges are those of the unstrained bulk crystals in HSE06, plus any spin–orbit shift from r²SCAN in VASP, lined up by the atoms' potentials in each slab's middle, and followed to the interface along any field there.", "check_against_measurements": {"summary": "The valence offsets were compared with published measurements on 103 pairs, whatever face was measured, and the conduction offsets on 40, many of them derived from measured gaps. They were 0.91 and 0.93 eV off (root mean square). Half of the valence offsets were within 0.38 eV, but 19 missed by over 1 eV, and the worst by 3.9 eV. Sorted afterwards, those with a face that is said to be made neutral by a partly filled plane, or with a warning of a field, did no better than predicting no change, and those with a gap of over 6 eV were about 1.2 eV off. The work and the dipole are unchecked. About a fifth of the library was added after this comparison: most of its magnets, ordered alloys and semimetals, every crystal of over 24 atoms, and those with Pr, Nd or a noble gas.", "properties": {"valence offset": {"bar": "missed, with a mean error in a change of 0.92 eV, against a bar of 0.35 and 1.76 for predicting no change", "least_change_taken_as_resolved": "0.95 eV"}, "conduction offset": {"bar": "missed, with a mean error in a change of 0.70 eV, against a bar of 0.35 and 1.42 for predicting no change", "least_change_taken_as_resolved": "0.95 eV"}}}, "known_limit": "Our DFT code often warns that a k-mesh, which is shifted off Γ, lacks the crystal's symmetry. For 107 bulk crystals with that warning, the HSE06 gaps were within 0.1 eV of VASP's. Its effect on the slabs is untested.", "warnings": ["Under this face, InGaSb₂'s ordered cell has planes with unlike shares of In and Ga, where a random alloy's are alike. So its bare levels and the values belong to this ordering and ending, and needn't be the alloy's.", "InGaSb₂ is a small ordered cell, which stands for a crystal whose mixed atoms are usually disordered. Its gap and band edges may differ from a random one's by a few tenths of an eV.", "Nothing tests how far the two crystals would react in time, or whether this interface could be grown. Other faces, endings or oxygen contents can give very different values."], "caution": "Some of these results are doubtful; see the notes after them.", "substrate": {"formula": "AgI", "space_group": "F-43m", "lattice_lengths_A": [6.512, 6.512, 6.512], "face": "(110)", "cells_in_the_ending": 1, "outer_planes_before_relaxing": "AgI, AgI at 2.3 Å", "on_the_relaxed_bare_face": "each element's outermost atom lies at a depth of 0.0 Å for I and 1.3 Å for Ag", "hse06_gap_eV": 2.28, "r2scan_rvv10_gap_without_spin_orbit_coupling_eV": 1.75, "spin_orbit_coupling_included": true, "bare_ionisation_energy_eV": 6.19, "bare_electron_affinity_eV": 3.91}, "film": {"formula": "InGaSb2", "space_group": "P-4m2", "lattice_lengths_A": [4.445, 4.445, 6.388], "face": "(100)", "cells_in_the_ending": 1, "outer_planes_before_relaxing": "InSb, GaSb at 2.2 Å", "on_the_relaxed_bare_face": "each element's outermost atom lies at a depth of 0.0 Å for Sb, 0.7 Å for In and 2.3 Å for Ga", "note": "The lattice lengths are the unstrained crystal's, and the bare levels the strained film's.", "hse06_gap_eV": 0.11, "r2scan_rvv10_gap_without_spin_orbit_coupling_eV": 0.06, "spin_orbit_coupling_included": true, "bare_ionisation_energy_eV": 4.53, "bare_electron_affinity_eV": 4.42}, "fit": "1 cell of InGaSb₂(100) on 1 of AgI(110), with [010] along [1-10], in 30.0 Å² and 36 atoms; the film is strained by +3.6% and +1.9% in the plane and −1.4% along its normal", "values": {"valence_offset_eV": 1.18, "conduction_offset_eV": -0.98, "work_of_separation_J_per_m2": 0.69, "shortest_distance_across_A": 2.67, "interface_dipole_eV": -0.48, "alignment": "straddling (type I), with the lower conduction edge in InGaSb₂ and the higher valence edge in InGaSb₂"}, "standard_errors": {"work_of_separation_J_per_m2": 0.02, "valence_offset_eV": 0.03, "conduction_offset_eV": 0.03, "interface_dipole_eV": 0.04}, "definitions": {"valence_offset_eV": "The film's valence edge less the substrate's.", "conduction_offset_eV": "The film's conduction edge less the substrate's.", "work_of_separation_J_per_m2": "The energy to part the interface into two relaxed slabs, with the film still strained.", "shortest_distance_across_A": "The shortest distance between an atom of the substrate and one of the film.", "interface_dipole_eV": "How far joining raises the film's levels against the substrate's, from where a common vacuum level puts them.", "standard_errors": "Rough allowances for tied endings, a field in a slab, charge in r²SCAN's bands or a semimetal's gap on the k-mesh. They aren't statistical, and leave out the method's own error."}, "search": ["the learned potential PET-MAD, with D3's dispersion, relaxed 32 placings of 2 pairs of endings, and has a work of separation of 0.65 J/m² for this one", "AgI ends, before relaxing and in one cell of its face, in AgI, AgI at 2.3 Å", "InGaSb₂ ends, before relaxing and in one cell of its face, in InSb, GaSb at 2.2 Å", "InGaSb₂'s indices are on its ordered cell's axes, and its (100) is the (110) face of its parent zincblende"], "other_endings": ["in the same DFT with InGaSb₂ ending in GaSb, InSb at 2.2 Å, which ranks 0.03 J/m² behind: valence offset +1.13 eV, conduction offset −1.03 eV, dipole −0.41 eV and work of separation 0.66 J/m², with a bare ionisation energy of 4.65 eV for InGaSb₂ and Sb–Ag nearest across (its joined cell's furthest atom, of Ga, moved 0.32 Å; less sure, for a rearranged bare slab)", "another pair of endings ties with the first, in this ranking or in the potential's alone, so its values could have come first"], "bonding": "shortest distance across 2.67 Å (Sb–Ag, the film's atom first); contacts within 1.17 times their covalent radii and 0.7 Å of both atoms' shortest: Sb–Ag 3.3 per nm² at 2.67 Å, In–I 3.3 per nm² at 3.00 Å", "structure": {"cell_A": [[4.605, 0.0, 0.0], [0.0, 6.512, 0.0], [0.0, 0.0, 51.84]], "symbols": "Ag I Ag I Ag I Ag I Ag I Ag I Ag I Ag I Ga Sb In Sb Ga Sb In Sb Ga Sb In Sb Ga Sb In Sb Ga Sb In Sb", "substrate_atoms": 16, "positions_from_the_learned_potential_A": [[1.87, 2.56, 7.99], [4.21, 1.72, 6.66], [0.27, 0.2, 8.89], [2.48, 5.03, 9.17], [2.3, 3.26, 11.37], [0.0, 1.63, 11.37], [0.0, 0.0, 13.67], [2.3, 4.88, 13.67], [2.3, 3.26, 15.97], [0.0, 1.63, 15.97], [0.0, 0.0, 18.27], [2.3, 4.88, 18.27], [2.26, 3.26, 20.59], [4.56, 1.63, 20.59], [4.49, 0.26, 23.11], [2.19, 5.04, 22.82], [4.47, 0.04, 44.35], [2.17, 5.39, 45.18], [2.17, 3.78, 42.82], [4.47, 2.09, 42.68], [4.47, 0.47, 40.54], [2.17, 5.5, 40.54], [2.17, 3.72, 38.35], [4.47, 2.03, 38.35], [4.47, 0.47, 36.16], [2.17, 5.5, 36.16], [2.17, 3.72, 33.97], [4.47, 2.03, 33.97], [4.47, 0.47, 31.78], [2.17, 5.5, 31.78], [2.17, 3.73, 29.57], [4.47, 2.04, 29.61], [4.48, 0.51, 27.41], [2.18, 5.54, 27.38], [2.18, 3.53, 25.43], [4.48, 1.95, 25.19]], "relaxed_positions_A": [[1.87, 2.56, 7.99], [4.21, 1.72, 6.66], [0.27, 0.2, 8.89], [2.48, 5.03, 9.17], [2.3, 3.26, 11.37], [0.0, 1.63, 11.37], [0.0, 0.0, 13.67], [2.3, 4.88, 13.67], [2.3, 3.26, 15.97], [0.0, 1.63, 15.97], [0.0, 0.0, 18.27], [2.3, 4.88, 18.27], [2.26, 3.24, 20.58], [4.56, 1.62, 20.58], [4.49, 0.26, 23.12], [2.2, 5.02, 22.81], [4.48, 0.05, 44.35], [2.18, 5.4, 45.19], [2.18, 3.79, 42.83], [4.48, 2.1, 42.68], [4.48, 0.48, 40.55], [2.17, 5.51, 40.55], [2.17, 3.73, 38.36], [4.48, 2.03, 38.35], [4.48, 0.48, 36.16], [2.17, 5.51, 36.17], [2.17, 3.73, 33.97], [4.48, 2.03, 33.97], [4.48, 0.48, 31.78], [2.17, 5.51, 31.78], [2.18, 3.74, 29.57], [4.48, 2.05, 29.61], [4.48, 0.52, 27.42], [2.18, 5.56, 27.38], [2.18, 3.54, 25.42], [4.48, 1.95, 25.18]], "largest_force_eV_per_A": 0.01}, "notes_on_the_results": {"warnings": ["r²SCAN inverts InGaSb₂'s bands, at least with spin–orbit coupling, so its shifts are those of its p and s levels at Γ, which were told apart once beforehand. Its edges are less sure for that.", "Alone, the slab of AgI has rearranged, moving an atom of Ag by 1.5 Å. Its bare levels are that slab's, and the work is measured against it."]}, "run_times": ["structure search with the learned potential PET-MAD and D3 (36 atoms): 156 s on 16 vCPUs (AMD EPYC).", "r²SCAN+rVV10 potentials and edges of a bulk crystal in our DFT code, 2 runs (2 to 4 atoms): 4 to 6 s each on 16 vCPUs (AMD EPYC).", "HSE06 band edges of a bulk crystal in our DFT code, 2 runs (2 to 4 atoms): 6 to 8 s each on 16 vCPUs (AMD EPYC).", "r²SCAN+rVV10 relaxation of a slab in our DFT code, 5 runs (16 to 36 atoms): 35 to 128 s each on 16 vCPUs (AMD EPYC, Intel Xeon).", "r²SCAN+rVV10 single point of a slab in our DFT code, 5 runs (16 to 36 atoms): 21 to 71 s each on 16 vCPUs (Intel Xeon)."]}